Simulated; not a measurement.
{"formula": "BaY2Rh9", "space_group": "R-3m", "property": "orbital make-up of the electronic states", "method": {"name": "r²SCAN, with Löwdin's projections of the states", "program": "our DFT code", "known_error": "In our tests on 61 crystals, our DFT code and VASP agreed within 0.05 eV on a centre and 1 point on a share nine times in ten, but another choice of orbitals often changes a share by 10 to 60% of itself, and typically moves a centre by 0.1 eV, or by 0.3 for an early metal's d and 0.7 for a metal's p."}, "notes": ["Our DFT code projects the states on free atoms' orbitals, made orthogonal by Löwdin's method, and our own script averages over energy, so counts and shares are approximate.", "A shell's centre is the mean energy of the middle 80% of its filled states, over all its element's atoms, and its marks are the means around their 10% and 90% points. Its count includes its share of the bonds, so a formally empty shell has one too.", "Energies are from the Fermi level, and states are counted down to −12 eV, or −17 for Ba 5p and Y 4d. A shell may have gaps between its marks, so its centre is a mean and needn't be a level. Weight in a distant band can pull a mark far out, and the centre too.", "Densities of states are of both spins, and are converged to about 5%, except beside narrow peaks and in dips. Those at the Fermi level are averaged over about 0.1 eV, so beside a steep edge they take in its tail.", "The rest of the states lies in shells that aren't named, such as most elements' outer s, or in no orbital, as between the atoms. Most metals' empty p shells aren't projected on, so their neighbours' counts and shares take in part of that weight.", "The empty d shell of Ba is projected on for the shares, and not for the counts.", "The d shells of Ba and Y are wide enough to take in part of the neighbours' states, so their weight in the filled states and at the Fermi level can be too high.", "These states are calculated without spin–orbit coupling, which would split Ba 5p."], "values": {"filled_shells": {"Ba 5p": {"electrons_per_atom": 5.9, "centre_eV": -12.65, "lower_mark_eV": -12.7, "upper_mark_eV": -10.5}, "Y 4d": {"electrons_per_atom": 1.9, "centre_eV": -2.3, "lower_mark_eV": -4.2, "upper_mark_eV": -0.7}, "Rh 4d": {"electrons_per_atom": 8.3, "centre_eV": -2.4, "lower_mark_eV": -4.3, "upper_mark_eV": -0.5}}, "states_at_the_fermi_level_per_eV_per_atom": 0.97, "mean_states_per_eV_per_atom_in_ranges_from_the_fermi_level": {"−1.5 to 0 eV": 1.51, "−0.3 to 0 eV": 1.18, "0 to 0.3 eV": 0.81, "0 to 1.5 eV": 0.68}, "shares_at_the_fermi_level_percent": {"Rh 4d": 86, "Y 4d": 4, "Ba 5d": 2, "the rest": 8}, "states_at_the_fermi_level_per_eV_per_atom_of_its_element": {"Ba 5d": 0.28, "Y 4d": 0.22, "Rh 4d": 1.11}}, "structure": {"cell": {"a": 5.312, "c": 26.031}, "sites": [["Ba", "3a", 0, 0, 0], ["Y", "6c", 0, 0, 0.1389], ["Rh", "3b", 0, 0, 0.5], ["Rh", "6c", 0, 0, 0.3327], ["Rh", "18h", 0.1667, 0.8333, 0.2493]], "relaxed_in": "r²SCAN", "starting_structure": "a guess, made by putting other elements into a known structure and scaling its cell"}, "ground_state": {"method": "r²SCAN", "program": "our DFT code", "energy_above_hull_meV_per_atom": 27, "magnetic_order": "none"}, "notes_on_the_results": {"notes": ["Within 1.5 eV of the Fermi level the density of states, per eV and atom and averaged over about 0.1 eV, is highest (1.77) at −1.20 eV. Within 1.5 eV of the Fermi level it is lowest (0.41) at the upper end of that range."]}, "run_times": {"this_property": ["Our DFT code, r²SCAN single point with density of states, 2 runs (12 atoms, 8×8×8 k-mesh, 15×15×15 k-mesh for the density of states): 46 to 61 s each on 16 vCPUs (AMD EPYC).", "Of these, the runs added for the analysis of the shells (methods run: r²SCAN) used 12 vCPU-minutes.", "Of these, the runs added for the analysis of the Fermi level (methods run: r²SCAN) used 16 vCPU-minutes.", "A calculation may also rest on runs that weren't added for it."]}}